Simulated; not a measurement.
{"series": "Adsorption of trimethylsilyl compounds, Me3SiX, on hydroxylated monoclinic HfO₂(001), with 7.6 bridging OH per nm²", "what_changes": "the group X", "about": "These values are gathered from the members' own records, and the series may have further members that aren't given here. A pair of members is compared in the methods that have both. The methods disagree on it if two put it in opposite orders, each by more than any stated margin, and it's otherwise too close to tell if one is within that margin. Signs are counted likewise. A percentage is null where the mean size is within the margin. Agreement between methods doesn't show that they're right.", "quantities": [{"quantity": "adsorption energy, in eV", "methods_and_checks": ["Plane-wave PAW DFT, with one adsorbate in a periodic slab's cell. A learned potential proposed the poses, r²SCAN+rVV10 relaxed the best, and the other functionals took its lowest structure, which they relaxed again on metals and left as it was elsewhere, so another form may be lower in them. Each value is for the lowest structure found in which the adsorbate stays whole, counted from the clean slab and the free adsorbate, and is negative for binding. A member that reacted in every start, or in effect in its lowest structure, is missing. Reactions weren't searched for and no barrier was calculated, so a member with no remark on a lower product may be only metastable too. Members can also differ in their cell, as each one's coverage shows, and unlike surfaces in their slab's thickness and in how fully they're ended."], "members": [{"member": "SiHMe3", "note": "0.9 per nm²; H bonded to the surface's Hf at 2.26 Å; its class is unchecked against measurements", "r²SCAN+rVV10": -0.7, "rev-vdW-DF2": -0.57, "RPBE-D3": -0.65, "HSE06-D3": -0.8, "ωB97M-V": -0.73}, {"member": "SiMe4", "note": "0.9 per nm²; no bond to the surface; its class is unchecked against measurements", "r²SCAN+rVV10": -0.53, "rev-vdW-DF2": -0.43, "RPBE-D3": -0.57, "HSE06-D3": -0.64, "ωB97M-V": -0.57}, {"member": "SiMe3Cl", "note": "0.9 per nm²; Cl partly bonded to the surface's Hf at 3.17 Å, hydrogen-bonded; the search also met a lower product of a reaction, at -1.40 eV in r²SCAN+rVV10; its class is unchecked against measurements", "r²SCAN+rVV10": -0.66, "rev-vdW-DF2": -0.54, "RPBE-D3": -0.57, "HSE06-D3": -0.75, "ωB97M-V": -0.71}, {"member": "SiMe3(NMe2)", "note": "0.9 per nm²; H partly bonded to the surface's Hf at 2.68 Å, hydrogen-bonded; its class is unchecked against measurements", "r²SCAN+rVV10": -0.98, "rev-vdW-DF2": -0.85, "RPBE-D3": -0.92, "HSE06-D3": -1.08, "ωB97M-V": -0.97}, {"member": "SiMe3(NHSiMe3)", "note": "0.9 per nm²; H partly bonded to the surface's Hf at 2.75 Å, hydrogen-bonded; its class is unchecked against measurements", "r²SCAN+rVV10": -1.03, "rev-vdW-DF2": -0.85, "RPBE-D3": -1.01, "HSE06-D3": -1.24, "ωB97M-V": -1.08}], "agreement": {"margin": 0.05, "all methods": {"on_each_member's_sign": {"agree": 5, "disagree": 0}, "on_each_pair's_order": {"agree": 7, "disagree": 0, "too_close_to_tell": 3}}, "rev-vdW-DF2 against r²SCAN+rVV10": {"on_each_member's_sign": {"agree": 5, "disagree": 0}, "on_each_pair's_order": {"agree": 8, "disagree": 0, "too_close_to_tell": 2}, "mean_difference": 0.132, "mean_absolute_difference_as_percent_of_the_mean_size": 16.9, "mean_absolute_difference_in_changes_between_members_as_percent_of_their_mean_size": 12.9}, "RPBE-D3 against r²SCAN+rVV10": {"on_each_member's_sign": {"agree": 5, "disagree": 0}, "on_each_pair's_order": {"agree": 7, "disagree": 0, "too_close_to_tell": 3}, "mean_difference": 0.036, "mean_absolute_difference_as_percent_of_the_mean_size": 6.7, "mean_absolute_difference_in_changes_between_members_as_percent_of_their_mean_size": 22.7}, "HSE06-D3 against r²SCAN+rVV10": {"on_each_member's_sign": {"agree": 5, "disagree": 0}, "on_each_pair's_order": {"agree": 8, "disagree": 0, "too_close_to_tell": 2}, "mean_difference": -0.122, "mean_absolute_difference_as_percent_of_the_mean_size": 15.6, "mean_absolute_difference_in_changes_between_members_as_percent_of_their_mean_size": 18.9}, "ωB97M-V against r²SCAN+rVV10": {"on_each_member's_sign": {"agree": 5, "disagree": 0}, "on_each_pair's_order": {"agree": 8, "disagree": 0, "too_close_to_tell": 2}, "mean_difference": -0.032, "mean_absolute_difference_as_percent_of_the_mean_size": 4.6, "mean_absolute_difference_in_changes_between_members_as_percent_of_their_mean_size": 10.6}}}]}